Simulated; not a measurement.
{"property": "local vibrational modes of a defect", "host": "α-Al₂O₃", "formula": "Al2O3", "defect": "Y on a site of Al paired with an interstitial O", "symbol": "Y_Al–O_i", "charge": "+1", "space_group_of_the_host": "R-3c", "series": ["Local modes of an interstitial O paired with another defect, in α-Al₂O₃", "Local modes of Y_Al–O_i in α-Al₂O₃, by charge", "Local modes of Y_Al–O_i(+1) across hosts"], "method": "Every value is calculated by DFT, and not measured, in the plane-wave PAW program VASP 6.6.1, and is in the meta-GGA r²SCAN unless it's under another method's name. The cell has 80 sites, on the lattice of r²SCAN in our DFT code, with one mean-value k-point, a cutoff of 500 eV and the PAW files Al, O_GW_new and Y_sv. Its charge has a uniform background, and its forces no correction for that. Each run began with a rough one in PBEsol, from neutral atoms, whose mismatch in charge can set off a BRMIX warning there. The form and spin that it starts from were the lowest at this charge in HSE06, in a search of many sites, shapes and spins in our DFT code, on an earlier build, in which this charge is stable for some Fermi levels. That leaves out states whose carrier spreads into the host's bands. Such a search misses a lower form in about 4% of cases. r²SCAN relaxed that start, and moved the light atom (O#1) by ±0.02 Å along three axes. The other force constants began as the perfect supercell's in r²SCAN, with guessed springs for new bonds. Those that a local mode needs were then calculated, by further moves along it, until at least 95% of it lay along calculated moves. That analysis is by our own code. To compare methods, the screened hybrid HSE06 and the GGAs PBEsol and RPBE were each set to relax the defect in that cell, and to move it there along the highest of those modes, up to three (only the highest of a degenerate set), allowing for a small change in their shape. All keep that one lattice. Each method's own would change its values. There is no dispersion term, spin–orbit coupling, temperature or zero-point expansion of the lattice.", "lab_check": "For modes of heavier atoms, r²SCAN passed a check against 45 measured lines in semiconductors, with none in an oxide. It found no mode for one. Its harmonic values of the rest were 2.0% off on average and 9% at worst, and its changes between defects in one host were 8% off, with the right sign in 269 of the 270 that were over 3%. HSE06 was about 2% off, and PBEsol and RPBE 3 to 4% too low. Over both H and heavier atoms, 45 isotope shifts were 4.6% off. Most of the measured lines were read in abstracts, reviews and tables, and no mode in a gap of the host's bands was among them.", "known_error": "In 95 defects in oxides, nitrides and other crystals with wide gaps, a cell of about twice this size changed local modes by 0.5% on average and 2.6% at most, but for one that relaxed otherwise. A 2×2×2 k-mesh changed those of about 120 defects by 0.2% on average and 3% at most. Harder PAW files at 950 eV changed 115 defects' modes by 0.5% on average and 7% at most. Moving every atom changed three defects' by at most 0.2%. A mode near a band's edge can count as local in one cell and not in another, and one can be missed if it's weakly localised, above all in a gap, or if it lies mostly on a displaced neighbour. Under 1,000 cm⁻¹ HSE06's values, which come from its forces, are now and then rough. ", "definitions": "A local mode here lies outside the perfect crystal's phonon bands (over 1% above their top, or in a gap and 2.5% clear of them), and has at least 30% of its kinetic energy on the light atoms and their neighbours. The defect's other atoms may have modes of their own, which are given apart, and only where they were calculated and lie over 2% above the bands. The point group is that of the atoms within about 3 Å of the defect, to 0.05 Å. Modes that it makes degenerate are given as one, at their mean, since the cell's shape and its k-points can split them, and can lower the point group too. Wavenumbers are harmonic unless they're called anharmonic, and are for each element's commonest isotope. Whether a mode shows in infrared absorption or Raman scattering isn't calculated. A light atom's force constants and own wavenumbers are with every other atom held, along its three principal axes, and aren't lines of a spectrum. Its quartiles are those of the wavenumbers among which its kinetic energy along that axis is shared once all atoms move. Inside the host's bands these are rough, since they rest mostly on the perfect crystal's force constants, and are no sharp lines. A small v is a vacancy.", "structure_in_r²SCAN": {"shape": "One Y lies 0.38 Å from a 6-fold site of Al, with 10 O at 2.03 to 3.05 Å. One O lies 0.88 Å from a 4-fold site of O, with 1 O at 1.35 Å, 1 Al at 1.77 Å and 1 Y at 2.42 Å. Those two atoms are 2.42 Å apart. Of the host's other atoms, these have drawn apart: Al–O from 1.86 to 2.51 Å.", "point_group": "C1", "atoms_Å": {"O#1": "0.000 0.000 0.000", "O#2": "1.227 -0.266 0.508", "Al#3": "-1.122 -0.087 1.371", "Y#4": "1.568 1.267 -1.331"}, "largest_force_left_eV/Å": 0.006}, "electrons_in_r²SCAN": {"net_spin_μB": 1, "moments_in_the_atoms'_spheres_μB": {"O#1": 0.4, "O#2": 0.21}, "least_gap_within_one_spin_at_the_k_point_eV": 0.87, "energies_of_other_net_spins_above_it_unrelaxed_eV": {"3 μB": 5.89}}, "top_of_the_host's_phonon_bands_in_r²SCAN": "877 cm⁻¹, from the force constants of a perfect cell of 190 sites. Those lack the long-range field of the longest longitudinal optical waves, which may lie higher, or in a gap. Without that field a gap among the optical bands can also close, and a mode in it then isn't listed.", "local_modes": [{"r²SCAN_wavenumber_cm⁻¹": 1131, "degeneracy": 1, "lies": "29% above the host's phonon bands", "motion": "It mainly stretches O#2–O#1.", "shares_of_its_kinetic_energy": {"O#2": 0.48, "O#1": 0.48}, "moves_for_a_longest_of_1": {"O#1": "-0.95 0.19 -0.24", "O#2": "0.91 -0.19 0.37", "Al#3": "-0.03 0.01 -0.06"}, "changes_of_bonds_with_those_moves": {"O#1–O#2": 1.99, "O#1–Al#3": -0.43, "O#1–Y#4": 0.4}, "direction_of_O#1's_move": "76° from the c axis", "isotopes_in_r²SCAN": [{"change": "¹⁸O in place of ¹⁶O at O#1", "wavenumber_cm⁻¹": 1101, "shift_cm⁻¹": -30.5}, {"change": "¹⁸O in place of ¹⁶O at O#2", "wavenumber_cm⁻¹": 1101, "shift_cm⁻¹": -30.6}], "by_method_cm⁻¹": {"r²SCAN": 1131, "HSE06": 1274, "PBEsol": 1096, "RPBE": 1084}, "methods'_range_as_%_of_their_mean": 16.6}], "light_atoms_in_r²SCAN": [{"atom": "O#1", "neighbours_Å": {"O#2": 1.354, "Al#3": 1.774, "Y#4": 2.416}, "principal_axes": [{"axis": "-0.97 0.20 -0.13", "force_constant_eV/Å²": 40.5, "own_wavenumber_cm⁻¹": 830, "quartiles_cm⁻¹": [290, 760, 1130]}, {"axis": "-0.15 -0.09 0.98", "force_constant_eV/Å²": 19.9, "own_wavenumber_cm⁻¹": 582, "quartiles_cm⁻¹": [310, 560, 740]}, {"axis": "0.19 0.98 0.12", "force_constant_eV/Å²": 7.86, "own_wavenumber_cm⁻¹": 366, "quartiles_cm⁻¹": [280, 330, 380]}]}], "bonds_by_method_Å": {"O#1–O#2": {"r²SCAN": 1.354, "HSE06": 1.312, "PBEsol": 1.368, "RPBE": 1.376}}, "host_crystal": {"primitive_cell_Å": ["-4.7596 0.0000 0.0000", "2.3798 -4.1219 0.0000", "-2.3798 1.3740 4.3321"], "supercell_matrices": {"80 sites": [[-2, -2, 0], [-2, 0, 0], [0, 0, -2]]}}, "run_times": ["r²SCAN relaxation, force constants and local modes, in VASP, in the small cell (81 atoms): 2,033 s on 16 vCPUs (Intel Xeon).", "HSE06 relaxation and displacements, in VASP, in the small cell (81 atoms): 2,224 s on 32 vCPUs (AMD EPYC).", "PBEsol relaxation and displacements, in VASP, in the small cell (81 atoms): 479 s on 16 vCPUs (AMD EPYC).", "RPBE relaxation and displacements, in VASP, in the small cell (81 atoms): 669 s on 16 vCPUs (AMD EPYC).", "r²SCAN single point at another spin, in VASP, in the small cell (81 atoms): 88 s on 16 vCPUs (Intel Xeon)."]}